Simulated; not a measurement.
{"series": "Diffusion of Mg along the Σ11 (113)[1-10] symmetric tilt boundary of metals", "what_changes": "the host", "about": "These values are gathered from the members' own records, and the series may have further members that aren't given here. A pair of members is compared in the methods that have both. The methods disagree on it if two put it in opposite orders, each by more than any stated margin, and it's otherwise too close to tell if one is within that margin. Signs are counted likewise. A percentage is null where the mean size is within the margin. Agreement between methods doesn't show that they're right.", "quantities": [{"quantity": "activation energy in the easiest direction, in eV", "methods_and_checks": ["r²SCAN forms and saddles in the DFT code, from a learned potential's search, with the other methods as single points on those structures, scaled to their own lattices. They're at 0 K, with one defect in a small periodic cell. Each activation energy counts from the lowest state in its own cell, so a boundary that binds the mover can have a higher one than the crystal and still carry more. H, B, C, N and O were made to travel only as interstitials. This sort missed its lab check, of activation energies in metals. Differences between guests in one metal were off by 0.41 eV, or 148% of their measured size. Differences between metals' self-diffusion were off by 0.50 eV, or 54% of their measured size. Most guests' measurements are of the triple product, which includes segregation, and were compared with the route's top over the guest in the perfect crystal. The median of three of our higher-energy boundaries stood for a polycrystal. Each was taken in its easiest direction, though a real polycrystal needs the harder ones too."], "members": [{"member": "Al (fcc)", "r²SCAN": 1.12, "PBEsol": 1.01, "RPBE": 0.92}, {"member": "Cu (fcc)", "r²SCAN": 1.38, "PBEsol": 1.45, "RPBE": 1.17}, {"member": "Mo (bcc)", "note": "For Mg as an interstitial, or on a site beside an interstitial Mo atom, at the boundary: its highest hop along [1-10] moves 4 atoms at once, by 10.3 Å in all, in a cell only 10.0 Å wide, so its barrier may depend on that width.", "r²SCAN": 3.05, "PBEsol": 3.08, "RPBE": 2.97}, {"member": "Rh (fcc)", "r²SCAN": 2.42, "PBEsol": 2.66, "RPBE": 2.25}, {"member": "Ir (fcc)", "r²SCAN": 2.8, "PBEsol": 3.0, "RPBE": 2.61}], "agreement": {"margin": 0.05, "all methods": {"on_each_member's_sign": {"agree": 5, "disagree": 0}, "on_each_pair's_order": {"agree": 10, "disagree": 0}}, "PBEsol against r²SCAN": {"on_each_member's_sign": {"agree": 5, "disagree": 0}, "on_each_pair's_order": {"agree": 10, "disagree": 0}, "mean_difference": 0.086, "mean_absolute_difference_as_percent_of_the_mean_size": 6.0, "mean_absolute_difference_in_changes_between_members_as_percent_of_their_mean_size": 16.5}, "RPBE against r²SCAN": {"on_each_member's_sign": {"agree": 5, "disagree": 0}, "on_each_pair's_order": {"agree": 10, "disagree": 0}, "mean_difference": -0.17, "mean_absolute_difference_as_percent_of_the_mean_size": 7.9, "mean_absolute_difference_in_changes_between_members_as_percent_of_their_mean_size": 5.5}}}, {"quantity": "segregation energy of the lowest state, in eV (negative where it's bound)", "methods_and_checks": ["r²SCAN forms and saddles in the DFT code, from a learned potential's search, with the other methods as single points on those structures, scaled to their own lattices. They're at 0 K, with one defect in a small periodic cell. Each activation energy counts from the lowest state in its own cell, so a boundary that binds the mover can have a higher one than the crystal and still carry more. H, B, C, N and O were made to travel only as interstitials. This sort missed its lab check, of activation energies in metals. Differences between guests in one metal were off by 0.41 eV, or 148% of their measured size. Differences between metals' self-diffusion were off by 0.50 eV, or 54% of their measured size. Most guests' measurements are of the triple product, which includes segregation, and were compared with the route's top over the guest in the perfect crystal. The median of three of our higher-energy boundaries stood for a polycrystal. Each was taken in its easiest direction, though a real polycrystal needs the harder ones too."], "members": [{"member": "Al (fcc)", "r²SCAN": -0.14, "PBEsol": -0.13, "RPBE": -0.13}, {"member": "Cu (fcc)", "r²SCAN": -0.24, "PBEsol": -0.26, "RPBE": -0.2}, {"member": "Mo (bcc)", "note": "For Mg as an interstitial, or on a site beside an interstitial Mo atom, at the boundary: its highest hop along [1-10] moves 4 atoms at once, by 10.3 Å in all, in a cell only 10.0 Å wide, so its barrier may depend on that width.", "r²SCAN": -1.16, "PBEsol": -1.1, "RPBE": -1.11}, {"member": "Rh (fcc)", "r²SCAN": -0.2, "PBEsol": -0.23, "RPBE": -0.21}, {"member": "Ir (fcc)", "r²SCAN": -0.21, "PBEsol": -0.24, "RPBE": -0.23}], "agreement": {"margin": 0.05, "all methods": {"on_each_member's_sign": {"agree": 5, "disagree": 0}, "on_each_pair's_order": {"agree": 7, "disagree": 0, "too_close_to_tell": 3}}, "PBEsol against r²SCAN": {"on_each_member's_sign": {"agree": 5, "disagree": 0}, "on_each_pair's_order": {"agree": 7, "disagree": 0, "too_close_to_tell": 3}, "mean_difference": -0.002, "mean_absolute_difference_as_percent_of_the_mean_size": 7.7, "mean_absolute_difference_in_changes_between_members_as_percent_of_their_mean_size": 10.6}, "RPBE against r²SCAN": {"on_each_member's_sign": {"agree": 5, "disagree": 0}, "on_each_pair's_order": {"agree": 7, "disagree": 0, "too_close_to_tell": 3}, "mean_difference": 0.014, "mean_absolute_difference_as_percent_of_the_mean_size": 6.7, "mean_absolute_difference_in_changes_between_members_as_percent_of_their_mean_size": 9.1}}}, {"quantity": "activation energy in the easiest direction less the perfect crystal's, in eV", "methods_and_checks": ["r²SCAN forms and saddles in the DFT code, from a learned potential's search, with the other methods as single points on those structures, scaled to their own lattices. They're at 0 K, with one defect in a small periodic cell. Each activation energy counts from the lowest state in its own cell, so a boundary that binds the mover can have a higher one than the crystal and still carry more. H, B, C, N and O were made to travel only as interstitials. This sort missed its lab check, of activation energies in metals. Differences between guests in one metal were off by 0.41 eV, or 148% of their measured size. Differences between metals' self-diffusion were off by 0.50 eV, or 54% of their measured size. Most guests' measurements are of the triple product, which includes segregation, and were compared with the route's top over the guest in the perfect crystal. The median of three of our higher-energy boundaries stood for a polycrystal. Each was taken in its easiest direction, though a real polycrystal needs the harder ones too."], "members": [{"member": "Al (fcc)", "r²SCAN": -0.32, "PBEsol": -0.32, "RPBE": -0.27}, {"member": "Cu (fcc)", "r²SCAN": -0.41, "PBEsol": -0.43, "RPBE": -0.37}, {"member": "Mo (bcc)", "note": "For Mg as an interstitial, or on a site beside an interstitial Mo atom, at the boundary: its highest hop along [1-10] moves 4 atoms at once, by 10.3 Å in all, in a cell only 10.0 Å wide, so its barrier may depend on that width.", "r²SCAN": -1.26, "PBEsol": -1.07, "RPBE": -0.89}, {"member": "Rh (fcc)", "r²SCAN": -1.18, "PBEsol": -1.26, "RPBE": -1.07}, {"member": "Ir (fcc)", "r²SCAN": -1.46, "PBEsol": -1.59, "RPBE": -1.36}], "agreement": {"margin": 0.05, "all methods": {"on_each_member's_sign": {"agree": 5, "disagree": 0}, "on_each_pair's_order": {"agree": 9, "disagree": 1}}, "PBEsol against r²SCAN": {"on_each_member's_sign": {"agree": 5, "disagree": 0}, "on_each_pair's_order": {"agree": 9, "disagree": 1}, "mean_difference": -0.008, "mean_absolute_difference_as_percent_of_the_mean_size": 9.1, "mean_absolute_difference_in_changes_between_members_as_percent_of_their_mean_size": 23.0}, "RPBE against r²SCAN": {"on_each_member's_sign": {"agree": 5, "disagree": 0}, "on_each_pair's_order": {"agree": 9, "disagree": 1}, "mean_difference": 0.134, "mean_absolute_difference_as_percent_of_the_mean_size": 14.5, "mean_absolute_difference_in_changes_between_members_as_percent_of_their_mean_size": 23.0}}}, {"quantity": "activation energy of that mover's dilute flux in the easiest direction less the perfect crystal's, in eV (with the segregation energy counted)", "methods_and_checks": ["r²SCAN forms and saddles in the DFT code, from a learned potential's search, with the other methods as single points on those structures, scaled to their own lattices. They're at 0 K, with one defect in a small periodic cell. Each activation energy counts from the lowest state in its own cell, so a boundary that binds the mover can have a higher one than the crystal and still carry more. H, B, C, N and O were made to travel only as interstitials. This sort missed its lab check, of activation energies in metals. Differences between guests in one metal were off by 0.41 eV, or 148% of their measured size. Differences between metals' self-diffusion were off by 0.50 eV, or 54% of their measured size. Most guests' measurements are of the triple product, which includes segregation, and were compared with the route's top over the guest in the perfect crystal. The median of three of our higher-energy boundaries stood for a polycrystal. Each was taken in its easiest direction, though a real polycrystal needs the harder ones too."], "members": [{"member": "Al (fcc)", "r²SCAN": -0.46, "PBEsol": -0.45, "RPBE": -0.39}, {"member": "Cu (fcc)", "r²SCAN": -0.65, "PBEsol": -0.68, "RPBE": -0.58}, {"member": "Mo (bcc)", "note": "For Mg as an interstitial, or on a site beside an interstitial Mo atom, at the boundary: its highest hop along [1-10] moves 4 atoms at once, by 10.3 Å in all, in a cell only 10.0 Å wide, so its barrier may depend on that width.", "r²SCAN": -2.42, "PBEsol": -2.17, "RPBE": -2.0}, {"member": "Rh (fcc)", "r²SCAN": -1.38, "PBEsol": -1.49, "RPBE": -1.27}, {"member": "Ir (fcc)", "r²SCAN": -1.67, "PBEsol": -1.83, "RPBE": -1.6}], "agreement": {"margin": 0.05, "all methods": {"on_each_member's_sign": {"agree": 5, "disagree": 0}, "on_each_pair's_order": {"agree": 10, "disagree": 0}}, "PBEsol against r²SCAN": {"on_each_member's_sign": {"agree": 5, "disagree": 0}, "on_each_pair's_order": {"agree": 10, "disagree": 0}, "mean_difference": -0.008, "mean_absolute_difference_as_percent_of_the_mean_size": 8.5, "mean_absolute_difference_in_changes_between_members_as_percent_of_their_mean_size": 19.0}, "RPBE against r²SCAN": {"on_each_member's_sign": {"agree": 5, "disagree": 0}, "on_each_pair's_order": {"agree": 10, "disagree": 0}, "mean_difference": 0.148, "mean_absolute_difference_as_percent_of_the_mean_size": 11.2, "mean_absolute_difference_in_changes_between_members_as_percent_of_their_mean_size": 15.0}}}]}